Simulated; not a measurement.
{"series": "Paramagnetic pairs with Ca on a site of Al in α-Al₂O₃, at the charge -3", "what_changes": "its partner (a small v is a vacancy)", "about": "These values are gathered from the members' own records, and the series may have further members that aren't given here. A pair of members is compared in the methods that have both. The methods disagree on it if two put it in opposite orders, each by more than any stated margin, and it's otherwise too close to tell if one is within that margin. Signs are counted likewise. A percentage is null where the mean size is within the margin. Agreement between methods doesn't show that they're right.", "quantities": [{"quantity": "the principal hyperfine coupling of ²⁷Al, for the shell and along the axis where it's largest in HSE06, in MHz", "methods_and_checks": ["These are calculated by DFT in VASP, in HSE06, a dielectric-dependent PBE0, r²SCAN and PBEsol, all at HSE06's static structure, with no spin–orbit coupling. Even in the hybrids, a small isotropic part can be off by tens of per cent or more for that reason, as each record's tests on radicals show. Each cell has one k-point. For the same spin density a coupling goes as 1/S. Against measured couplings, HSE06's median error in size was 7% for nuclei other than transition-metal guests' own, which passed our check, and 39% for those, which missed it: d³ and d⁵ ions were too small, and the d⁷ and d⁸ ions of Co, Ni and Cu too large."], "members": [{"member": "C_Al, S = 1/2", "HSE06": 45.9, "DD-PBE0": 43.9, "r²SCAN": 48.1, "PBEsol": 55.7}, {"member": "v_Al, S = 1/2", "HSE06": -27.9, "DD-PBE0": -29.4, "r²SCAN": -23.9, "PBEsol": -20.9}], "agreement": {"margin": 1.0, "all methods": {"on_each_member's_sign": {"agree": 2, "disagree": 0}, "on_each_pair's_order": {"agree": 1, "disagree": 0}}, "DD-PBE0 against HSE06": {"on_each_member's_sign": {"agree": 2, "disagree": 0}, "on_each_pair's_order": {"agree": 1, "disagree": 0}, "mean_difference": -1.75, "mean_absolute_difference_as_percent_of_the_mean_size": 4.7, "mean_absolute_difference_in_changes_between_members_as_percent_of_their_mean_size": 0.7}, "r²SCAN against HSE06": {"on_each_member's_sign": {"agree": 2, "disagree": 0}, "on_each_pair's_order": {"agree": 1, "disagree": 0}, "mean_difference": 3.1, "mean_absolute_difference_as_percent_of_the_mean_size": 8.4, "mean_absolute_difference_in_changes_between_members_as_percent_of_their_mean_size": 2.4}, "PBEsol against HSE06": {"on_each_member's_sign": {"agree": 2, "disagree": 0}, "on_each_pair's_order": {"agree": 1, "disagree": 0}, "mean_difference": 8.4, "mean_absolute_difference_as_percent_of_the_mean_size": 22.8, "mean_absolute_difference_in_changes_between_members_as_percent_of_their_mean_size": 3.8}}}, {"quantity": "the principal hyperfine coupling of ¹⁷O, for the shell and along the axis where it's largest in HSE06, in MHz", "methods_and_checks": ["These are calculated by DFT in VASP, in HSE06, a dielectric-dependent PBE0, r²SCAN and PBEsol, all at HSE06's static structure, with no spin–orbit coupling. Even in the hybrids, a small isotropic part can be off by tens of per cent or more for that reason, as each record's tests on radicals show. Each cell has one k-point. For the same spin density a coupling goes as 1/S. Against measured couplings, HSE06's median error in size was 7% for nuclei other than transition-metal guests' own, which passed our check, and 39% for those, which missed it: d³ and d⁵ ions were too small, and the d⁷ and d⁸ ions of Co, Ni and Cu too large."], "members": [{"member": "C_Al, S = 1/2", "HSE06": -73.2, "DD-PBE0": -73.2, "r²SCAN": -77.5, "PBEsol": -76.0}, {"member": "v_Al, S = 1/2", "HSE06": -293.0, "DD-PBE0": -309.0, "r²SCAN": -306.0, "PBEsol": -217.0}], "agreement": {"margin": 1.0, "all methods": {"on_each_member's_sign": {"agree": 2, "disagree": 0}, "on_each_pair's_order": {"agree": 1, "disagree": 0}}, "DD-PBE0 against HSE06": {"on_each_member's_sign": {"agree": 2, "disagree": 0}, "on_each_pair's_order": {"agree": 1, "disagree": 0}, "mean_difference": -8.0, "mean_absolute_difference_as_percent_of_the_mean_size": 4.4, "mean_absolute_difference_in_changes_between_members_as_percent_of_their_mean_size": 7.3}, "r²SCAN against HSE06": {"on_each_member's_sign": {"agree": 2, "disagree": 0}, "on_each_pair's_order": {"agree": 1, "disagree": 0}, "mean_difference": -8.65, "mean_absolute_difference_as_percent_of_the_mean_size": 4.7, "mean_absolute_difference_in_changes_between_members_as_percent_of_their_mean_size": 4.0}, "PBEsol against HSE06": {"on_each_member's_sign": {"agree": 2, "disagree": 0}, "on_each_pair's_order": {"agree": 1, "disagree": 0}, "mean_difference": 36.6, "mean_absolute_difference_as_percent_of_the_mean_size": 21.5, "mean_absolute_difference_in_changes_between_members_as_percent_of_their_mean_size": 35.9}}}]}